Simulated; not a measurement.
{"series": "Selective deposition: HfCl₄ [hafnium tetrachloride] on a layer of each inhibitor on bare Cu(110)", "what_changes": "the inhibitor", "about": "These values are gathered from the members' own records, and the series may have further members that aren't given here. A pair of members is compared in the methods that have both. The methods disagree on it if two put it in opposite orders, each by more than any stated margin, and it's otherwise too close to tell if one is within that margin. Signs are counted likewise. A percentage is null where the mean size is within the margin. Agreement between methods doesn't show that they're right.", "quantities": [{"quantity": "the whole precursor's adsorption energy on the full layer, in eV", "methods_and_checks": ["Plane-wave PAW DFT on slabs in the DFT code. Learned potentials proposed the structures, r²SCAN+rVV10 converged them, and any other method is a single point on those. Energies have no zero-point terms. Each member has the fastest of its searched reactions, by transition-state theory at 250 °C and 10 Pa, so the sort can change along the series. A product can fall back until its by-product leaves, or until a further step uses it up, which is assumed to take a second. An H atom that splits off an arriving molecule on a metal is assumed not to return. The layer is one packing in a small periodic cell, on an ideal slab, and a missing molecule repeats in every cell. A real layer has a range of gaps, and boundaries and dirt, and can spread aside to make room. A co-reactant can also change it, as by hydrolysing a silane's remaining ligands. So these numbers don't say whether a real film grows. No barrier in a layer has been checked against a measurement. Forty cases on layers were searched again, from another seed and with twice the effort. In r²SCAN+rVV10, 76 bound states moved by 0.06 eV on average (5% of the binding), and three were lower by 0.2 to 0.9 eV. 126 reactions' tops moved by 0.15 eV (13% of their mean distance from the gas's level): 12 were lower by 0.2 to 1.3 eV, and 14 higher by 0.2 to 1.0. So the fastest rate at 250 °C moved over a hundredfold on 17 of 75 faces. Both searches share their potentials and their rules for sites, and can miss the same path. These are calculated steps on ideal slabs, and no forecast of whether or where a film grows, even where the methods agree. A rule that we built on such steps called 22 of 50 published cases of selective deposition rightly (44%), where always saying “no selectivity” gets 25."], "members": [{"member": "BuSH [butanethiol]", "r²SCAN+rVV10": -0.33, "rev-vdW-DF2": -0.29, "optB88-vdW": -0.45}, {"member": "SiMe₃(NMe₂) [(dimethylamino)trimethylsilane]", "r²SCAN+rVV10": -1.19, "rev-vdW-DF2": -0.78, "optB88-vdW": -0.98}, {"member": "aniline", "r²SCAN+rVV10": -0.69, "rev-vdW-DF2": -0.48, "optB88-vdW": -0.67}], "agreement": {"margin": 0.1, "all methods": {"on_each_member's_sign": {"agree": 3, "disagree": 0}, "on_each_pair's_order": {"agree": 3, "disagree": 0}}, "rev-vdW-DF2 against r²SCAN+rVV10": {"on_each_member's_sign": {"agree": 3, "disagree": 0}, "on_each_pair's_order": {"agree": 3, "disagree": 0}, "mean_difference": 0.22, "mean_absolute_difference_as_percent_of_the_mean_size": 29.9, "mean_absolute_difference_in_changes_between_members_as_percent_of_their_mean_size": 43.0}, "optB88-vdW against r²SCAN+rVV10": {"on_each_member's_sign": {"agree": 3, "disagree": 0}, "on_each_pair's_order": {"agree": 3, "disagree": 0}, "mean_difference": 0.0367, "mean_absolute_difference_as_percent_of_the_mean_size": 15.8, "mean_absolute_difference_in_changes_between_members_as_percent_of_their_mean_size": 38.4}}}, {"quantity": "the energy of the fastest reaction's top on the full layer, from the reactants, in eV", "methods_and_checks": ["Plane-wave PAW DFT on slabs in the DFT code. Learned potentials proposed the structures, r²SCAN+rVV10 converged them, and any other method is a single point on those. Energies have no zero-point terms. Each member has the fastest of its searched reactions, by transition-state theory at 250 °C and 10 Pa, so the sort can change along the series. A product can fall back until its by-product leaves, or until a further step uses it up, which is assumed to take a second. An H atom that splits off an arriving molecule on a metal is assumed not to return. The layer is one packing in a small periodic cell, on an ideal slab, and a missing molecule repeats in every cell. A real layer has a range of gaps, and boundaries and dirt, and can spread aside to make room. A co-reactant can also change it, as by hydrolysing a silane's remaining ligands. So these numbers don't say whether a real film grows. No barrier in a layer has been checked against a measurement. Forty cases on layers were searched again, from another seed and with twice the effort. In r²SCAN+rVV10, 76 bound states moved by 0.06 eV on average (5% of the binding), and three were lower by 0.2 to 0.9 eV. 126 reactions' tops moved by 0.15 eV (13% of their mean distance from the gas's level): 12 were lower by 0.2 to 1.3 eV, and 14 higher by 0.2 to 1.0. So the fastest rate at 250 °C moved over a hundredfold on 17 of 75 faces. Both searches share their potentials and their rules for sites, and can miss the same path. These are calculated steps on ideal slabs, and no forecast of whether or where a film grows, even where the methods agree. A rule that we built on such steps called 22 of 50 published cases of selective deposition rightly (44%), where always saying “no selectivity” gets 25."], "members": [{"member": "BuSH [butanethiol]", "note": "[C₄H₉S]* + HfCl₄ → Cl* + [C₄H₉S]HfCl₃, where the inhibitor's group is in square brackets. Its top is a constrained structure, and no saddle.", "r²SCAN+rVV10": 1.09, "rev-vdW-DF2": 1.57, "optB88-vdW": 1.44}, {"member": "SiMe₃(NMe₂) [(dimethylamino)trimethylsilane]", "note": "[C₅H₁₄NSi]* + HfCl₄ → Cl* + [C₅H₁₄NSi]HfCl₃*, where the inhibitor's group is in square brackets. Its top is a constrained structure, and no saddle.", "r²SCAN+rVV10": -0.59, "rev-vdW-DF2": -0.37, "optB88-vdW": -0.61}, {"member": "aniline", "note": "HfCl₄ → HfCl₃* + Cl*. Its top is a constrained structure, and no saddle. Somewhere on its path inhibitors have moved across the face, with no barrier calculated for that.", "r²SCAN+rVV10": 0.12, "rev-vdW-DF2": 0.42, "optB88-vdW": 0.3}], "agreement": {"margin": 0.1, "all methods": {"on_each_member's_sign": {"agree": 3, "disagree": 0}, "on_each_pair's_order": {"agree": 3, "disagree": 0}}, "rev-vdW-DF2 against r²SCAN+rVV10": {"on_each_member's_sign": {"agree": 3, "disagree": 0}, "on_each_pair's_order": {"agree": 3, "disagree": 0}, "mean_difference": 0.333, "mean_absolute_difference_as_percent_of_the_mean_size": 55.6, "mean_absolute_difference_in_changes_between_members_as_percent_of_their_mean_size": 15.5}, "optB88-vdW against r²SCAN+rVV10": {"on_each_member's_sign": {"agree": 3, "disagree": 0}, "on_each_pair's_order": {"agree": 3, "disagree": 0}, "mean_difference": 0.17, "mean_absolute_difference_as_percent_of_the_mean_size": 30.6, "mean_absolute_difference_in_changes_between_members_as_percent_of_their_mean_size": 22.0}}}, {"quantity": "the whole precursor's adsorption energy on the layer with one molecule missing, in eV", "methods_and_checks": ["Plane-wave PAW DFT on slabs in the DFT code. Learned potentials proposed the structures, r²SCAN+rVV10 converged them, and any other method is a single point on those. Energies have no zero-point terms. Each member has the fastest of its searched reactions, by transition-state theory at 250 °C and 10 Pa, so the sort can change along the series. A product can fall back until its by-product leaves, or until a further step uses it up, which is assumed to take a second. An H atom that splits off an arriving molecule on a metal is assumed not to return. The layer is one packing in a small periodic cell, on an ideal slab, and a missing molecule repeats in every cell. A real layer has a range of gaps, and boundaries and dirt, and can spread aside to make room. A co-reactant can also change it, as by hydrolysing a silane's remaining ligands. So these numbers don't say whether a real film grows. No barrier in a layer has been checked against a measurement. Forty cases on layers were searched again, from another seed and with twice the effort. In r²SCAN+rVV10, 76 bound states moved by 0.06 eV on average (5% of the binding), and three were lower by 0.2 to 0.9 eV. 126 reactions' tops moved by 0.15 eV (13% of their mean distance from the gas's level): 12 were lower by 0.2 to 1.3 eV, and 14 higher by 0.2 to 1.0. So the fastest rate at 250 °C moved over a hundredfold on 17 of 75 faces. Both searches share their potentials and their rules for sites, and can miss the same path. These are calculated steps on ideal slabs, and no forecast of whether or where a film grows, even where the methods agree. A rule that we built on such steps called 22 of 50 published cases of selective deposition rightly (44%), where always saying “no selectivity” gets 25."], "members": [{"member": "BuSH [butanethiol]", "r²SCAN+rVV10": -0.49, "rev-vdW-DF2": -0.41, "optB88-vdW": -0.63}, {"member": "SiMe₃(NMe₂) [(dimethylamino)trimethylsilane]", "r²SCAN+rVV10": -2.66, "rev-vdW-DF2": -1.84, "optB88-vdW": -1.85}, {"member": "aniline", "r²SCAN+rVV10": -2.65, "rev-vdW-DF2": -2.05, "optB88-vdW": -2.17}], "agreement": {"margin": 0.1, "all methods": {"on_each_member's_sign": {"agree": 3, "disagree": 0}, "on_each_pair's_order": {"agree": 2, "disagree": 0, "too_close_to_tell": 1}}, "rev-vdW-DF2 against r²SCAN+rVV10": {"on_each_member's_sign": {"agree": 3, "disagree": 0}, "on_each_pair's_order": {"agree": 2, "disagree": 0, "too_close_to_tell": 1}, "mean_difference": 0.5, "mean_absolute_difference_as_percent_of_the_mean_size": 25.9, "mean_absolute_difference_in_changes_between_members_as_percent_of_their_mean_size": 34.1}, "optB88-vdW against r²SCAN+rVV10": {"on_each_member's_sign": {"agree": 3, "disagree": 0}, "on_each_pair's_order": {"agree": 2, "disagree": 0, "too_close_to_tell": 1}, "mean_difference": 0.383, "mean_absolute_difference_as_percent_of_the_mean_size": 24.7, "mean_absolute_difference_in_changes_between_members_as_percent_of_their_mean_size": 43.8}}}]}